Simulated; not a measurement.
{"material": "Cmce BaB₂Se₆(001) on F-43m InSb(110)", "family": "junctions of semiconductors and insulators", "design": {"substrate": "InSb", "film": "BaB2Se6", "fit": 1}, "method": "One abrupt interface between two stoichiometric slabs in vacuum, at 0 K, with the film strained to the substrate. Indices are on the axes of each space group's standard setting. Each crystal was relaxed beforehand in r²SCAN+rVV10 in VASP. The learned potential PET-MAD ranked its faces and endings, and with D3 chose the arrangement, and but for magnetic metals and some other magnets set the film's thinning and inner displacements and each slab's far face, which DFT holds as they are. r²SCAN+rVV10 in our DFT code (PAW, 480 eV, dipole correction) relaxed up to 6 Å on each side of the interface, and the same atoms of each slab alone, for up to three pairs of endings. The values are those of the pair with the highest work of separation less the cost of its two cuts, which is the potential's less what the bare slabs gain in DFT. Band edges are those of the unstrained bulk crystals in HSE06, plus any spin–orbit shift from r²SCAN in VASP, lined up by the atoms' potentials in each slab's middle, and followed to the interface along any field there.", "check_against_measurements": {"summary": "The valence offsets were compared with published measurements on 103 pairs, whatever face was measured, and the conduction offsets on 40, many of them derived from measured gaps. They were 0.91 and 0.93 eV off (root mean square). Half of the valence offsets were within 0.38 eV, but 19 missed by over 1 eV, and the worst by 3.9 eV. Sorted afterwards, those with a face that is said to be made neutral by a partly filled plane, or with a warning of a field, did no better than predicting no change, and those with a gap of over 6 eV were about 1.2 eV off. The work and the dipole are unchecked. About a fifth of the library was added after this comparison: most of its magnets, ordered alloys and semimetals, every crystal of over 24 atoms, and those with Pr, Nd or a noble gas.", "properties": {"valence offset": {"bar": "missed, with a mean error in a change of 0.92 eV, against a bar of 0.35 and 1.76 for predicting no change", "least_change_taken_as_resolved": "0.95 eV"}, "conduction offset": {"bar": "missed, with a mean error in a change of 0.70 eV, against a bar of 0.35 and 1.42 for predicting no change", "least_change_taken_as_resolved": "0.95 eV"}}}, "known_limit": "Our DFT code often warns that a k-mesh, which is shifted off Γ, lacks the crystal's symmetry. For 107 bulk crystals with that warning, the HSE06 gaps were within 0.1 eV of VASP's. Its effect on the slabs is untested.", "warnings": ["Nothing tests how far the two crystals would react in time, or whether this interface could be grown. Other faces, endings or oxygen contents can give very different values."], "caution": "Some of these results are doubtful; see the notes after them.", "substrate": {"formula": "InSb", "space_group": "F-43m", "lattice_lengths_A": [6.528, 6.528, 6.528], "face": "(110)", "cells_in_the_ending": 1, "outer_planes_before_relaxing": "InSb, InSb at 2.3 Å", "on_the_relaxed_bare_face": "each element's outermost atom lies at a depth of 0.0 Å for Sb and 0.8 Å for In", "hse06_gap_eV": 0.09, "r2scan_rvv10_gap_without_spin_orbit_coupling_eV": 0.09, "spin_orbit_coupling_included": true, "bare_ionisation_energy_eV": 4.59, "bare_electron_affinity_eV": 4.5}, "film": {"formula": "BaB2Se6", "space_group": "Cmce", "lattice_lengths_A": [11.283, 7.697, 10.299], "face": "(001)", "cells_in_the_ending": 1, "outer_planes_before_relaxing": "Se, Se₂ at 0.5 Å, BaB₂ at 1.4 Å, Se₂ at 2.4 Å", "on_the_relaxed_bare_face": "each element's outermost atom lies at a depth of 0.0 Å for Se, 1.3 Å for B and 1.6 Å for Ba", "note": "The lattice lengths are the unstrained crystal's, and the bare levels the strained film's.", "hse06_gap_eV": 2.59, "r2scan_rvv10_gap_without_spin_orbit_coupling_eV": 1.95, "spin_orbit_coupling_included": true, "bare_ionisation_energy_eV": 6.02, "bare_electron_affinity_eV": 3.43}, "fit": "2 cells of BaB₂Se₆(001) on 3 of InSb(110), with [010] along [1-1-2], in 90.4 Å² and 132 atoms; the film is strained by +3.9% and +0.2% in the plane and −0.6% along its normal", "values": {"valence_offset_eV": -0.99, "conduction_offset_eV": 1.51, "work_of_separation_J_per_m2": 0.32, "shortest_distance_across_A": 2.66, "interface_dipole_eV": 0.44, "alignment": "straddling (type I), with the lower conduction edge in InSb and the higher valence edge in InSb"}, "standard_errors": {}, "definitions": {"valence_offset_eV": "The film's valence edge less the substrate's.", "conduction_offset_eV": "The film's conduction edge less the substrate's.", "work_of_separation_J_per_m2": "The energy to part the interface into two relaxed slabs, with the film still strained.", "shortest_distance_across_A": "The shortest distance between an atom of the substrate and one of the film.", "interface_dipole_eV": "How far joining raises the film's levels against the substrate's, from where a common vacuum level puts them."}, "search": ["the learned potential PET-MAD, with D3's dispersion, relaxed 32 placings, and has a work of separation of 0.29 J/m² for this one", "InSb ends, before relaxing and in one cell of its face, in InSb, InSb at 2.3 Å", "BaB₂Se₆ ends, before relaxing and in one cell of its face, in Se, Se₂ at 0.5 Å, BaB₂ at 1.4 Å, Se₂ at 2.4 Å"], "other_endings": [], "bonding": "shortest distance across 2.66 Å (Se–Sb, the film's atom first); contacts within 1.17 times their covalent radii and 0.7 Å of both atoms' shortest: Se–Sb 1.1 per nm² at 2.66 Å, Se–In 2.2 per nm² at 2.79–2.93 Å, Ba–Sb 1.1 per nm² at 3.72 Å", "structure": {"cell_A": [[4.616, 6.528, 0.0], [-9.231, 6.528, 0.0], [0.0, 0.0, 56.0]], "symbols": "In Sb In Sb In Sb In Sb In Sb In Sb In Sb In Sb In Sb In Sb In Sb In Sb In Sb In Sb In Sb In Sb In Sb In Sb In Sb In Sb In Sb In Sb In Sb In Sb In Sb In Sb In Sb In Sb In Sb In Sb Se Se Se Ba B B Se Se Se Se Se Se Ba B B Se Se Se Se Se Se Ba B B Se Se Se Se Se Se Ba B B Se Se Se Se Se Se Ba B B Se Se Se Se Se Se Ba B B Se Se Se Se Se Se Ba B B Se Se Se Se Se Se Ba B B Se Se Se", "substrate_atoms": 60, "positions_from_the_learned_potential_A": [[-2.31, 10.26, 8.07], [-4.62, 11.63, 7.25], [-4.61, 6.47, 9.75], [-2.3, 8.11, 9.84], [-2.31, 9.79, 12.12], [-4.62, 11.42, 12.12], [-4.62, 6.53, 14.43], [-2.31, 8.16, 14.43], [-2.31, 9.79, 16.73], [-4.62, 11.42, 16.73], [-4.62, 6.53, 19.04], [-2.31, 8.16, 19.04], [-2.31, 9.79, 21.35], [-4.62, 11.42, 21.35], [-4.62, 6.53, 23.66], [-2.31, 8.16, 23.66], [-2.26, 9.78, 25.97], [-4.65, 11.26, 25.83], [-4.45, 6.92, 28.16], [-2.22, 8.61, 28.5], [2.3, 3.73, 8.07], [0.0, 5.1, 7.25], [-4.61, 13.0, 9.75], [-6.92, 8.11, 9.84], [2.31, 3.26, 12.12], [-0.0, 4.9, 12.12], [0.0, 0.0, 14.43], [-6.92, 8.16, 14.43], [-6.92, 9.79, 16.73], [-0.0, 4.9, 16.73], [0.0, 0.0, 19.04], [-6.92, 8.16, 19.04], [2.31, 3.26, 21.35], [-0.0, 4.9, 21.35], [0.0, 0.0, 23.66], [-6.92, 8.16, 23.66], [-6.94, 9.6, 26.09], [0.0, 4.78, 25.89], [-9.09, 6.5, 27.94], [-6.98, 8.22, 28.53], [-2.31, 3.73, 8.07], [-4.62, 5.1, 7.25], [0.01, 6.47, 9.75], [2.31, 8.11, 9.84], [-2.31, 3.26, 12.12], [-4.62, 4.9, 12.12], [0.0, 6.53, 14.43], [-2.31, 1.63, 14.43], [-2.31, 3.26, 16.73], [-4.62, 4.9, 16.73], [0.0, 6.53, 19.04], [2.31, 8.16, 19.04], [-2.31, 3.26, 21.35], [-4.62, 4.9, 21.35], [0.0, 6.53, 23.66], [-2.31, 1.63, 23.66], [-2.4, 3.34, 25.92], [-4.63, 5.01, 26.03], [-0.27, 6.81, 27.77], [2.31, 7.91, 27.94], [-1.36, 8.56, 48.75], [-6.35, 5.26, 48.4], [-2.82, 2.76, 48.4], [3.77, 6.0, 47.07], [0.19, 8.52, 47.4], [-1.92, 10.01, 47.4], [0.42, 6.7, 46.49], [-3.71, 9.6, 46.49], [-0.49, 9.8, 45.89], [-2.65, 6.72, 43.68], [-4.32, 10.04, 43.22], [1.08, 6.24, 43.22], [-0.76, 9.33, 42.25], [2.78, 6.82, 42.24], [-4.33, 11.85, 42.27], [-1.88, 2.11, 41.29], [-7.23, 5.88, 41.3], [-3.51, 5.44, 40.82], [-1.2, 8.69, 38.57], [-6.48, 5.37, 38.11], [-2.63, 2.63, 38.09], [3.84, 6.07, 37.13], [0.28, 8.58, 37.12], [-1.84, 10.09, 37.16], [0.31, 6.77, 36.17], [-3.54, 9.51, 36.18], [-0.35, 9.98, 35.71], [-2.72, 6.91, 33.42], [-4.8, 10.18, 33.02], [1.26, 6.38, 32.54], [-0.47, 9.35, 32.19], [2.85, 7.01, 31.39], [-4.37, 11.81, 31.87], [-2.06, 2.29, 30.41], [-7.1, 5.38, 31.1], [-3.69, 5.53, 30.67], [0.95, 2.04, 48.75], [0.57, 5.26, 48.4], [-5.12, 9.29, 48.4], [-3.16, 6.0, 47.07], [-6.73, 8.52, 47.4], [0.39, 3.48, 47.4], [-6.5, 6.7, 46.49], [-1.4, 3.08, 46.49], [1.82, 3.27, 45.89], [4.28, 6.72, 43.68], [-2.01, 3.51, 43.22], [-5.85, 6.24, 43.22], [1.54, 2.81, 42.25], [-4.15, 6.82, 42.24], [-2.02, 5.32, 42.27], [-4.18, 8.64, 41.29], [-0.31, 5.88, 41.3], [3.41, 5.44, 40.82], [1.1, 2.17, 38.57], [0.44, 5.37, 38.11], [-4.93, 9.16, 38.09], [-3.08, 6.07, 37.13], [-6.64, 8.58, 37.12], [0.47, 3.56, 37.16], [-6.61, 6.77, 36.17], [-1.23, 2.98, 36.18], [1.96, 3.45, 35.71], [-0.35, 0.44, 32.92], [-1.85, 3.68, 33.01], [-5.96, 6.01, 33.09], [1.26, 3.1, 31.79], [-4.34, 6.86, 32.14], [-2.06, 5.43, 32.13], [-4.7, 8.65, 31.22], [-0.47, 6.07, 30.91], [3.56, 5.42, 30.23]], "relaxed_positions_A": [[-2.31, 10.26, 8.07], [-4.62, 11.63, 7.25], [-4.61, 6.47, 9.75], [-2.3, 8.11, 9.84], [-2.31, 9.79, 12.12], [-4.62, 11.42, 12.12], [-4.62, 6.53, 14.43], [-2.31, 8.16, 14.43], [-2.31, 9.79, 16.73], [-4.62, 11.42, 16.73], [-4.62, 6.53, 19.04], [-2.31, 8.16, 19.04], [-2.31, 9.79, 21.35], [-4.62, 11.42, 21.35], [-4.62, 6.53, 23.66], [-2.31, 8.16, 23.66], [-2.24, 9.77, 25.97], [-4.64, 11.25, 25.84], [-4.46, 6.91, 28.19], [-2.22, 8.61, 28.51], [2.3, 3.73, 8.07], [0.0, 5.1, 7.25], [-4.61, 13.0, 9.75], [-6.92, 8.11, 9.84], [2.31, 3.26, 12.12], [0.0, 4.9, 12.12], [0.0, 0.0, 14.43], [-6.92, 8.16, 14.43], [-6.92, 9.79, 16.73], [0.0, 4.9, 16.73], [0.0, 0.0, 19.04], [-6.92, 8.16, 19.04], [2.31, 3.26, 21.35], [0.0, 4.9, 21.35], [0.0, 0.0, 23.66], [-6.92, 8.16, 23.66], [-6.94, 9.59, 26.1], [0.01, 4.78, 25.9], [-9.1, 6.5, 27.96], [-6.99, 8.23, 28.56], [-2.31, 3.73, 8.07], [-4.62, 5.1, 7.25], [0.01, 6.47, 9.75], [2.31, 8.11, 9.84], [-2.31, 3.26, 12.12], [-4.62, 4.9, 12.12], [0.0, 6.53, 14.43], [-2.31, 1.63, 14.43], [-2.31, 3.26, 16.73], [-4.62, 4.9, 16.73], [0.0, 6.53, 19.04], [2.31, 8.16, 19.04], [-2.31, 3.26, 21.35], [-4.62, 4.9, 21.35], [0.0, 6.53, 23.66], [-2.31, 1.63, 23.66], [-2.39, 3.34, 25.91], [-4.63, 5.02, 26.04], [-0.26, 6.8, 27.79], [2.31, 7.92, 27.94], [-1.37, 8.57, 48.74], [-6.36, 5.27, 48.38], [-2.83, 2.77, 48.38], [3.75, 6.01, 47.06], [0.18, 8.53, 47.38], [-1.93, 10.02, 47.38], [0.41, 6.71, 46.48], [-3.73, 9.61, 46.48], [-0.5, 9.81, 45.88], [-2.66, 6.73, 43.66], [-4.33, 10.05, 43.21], [1.06, 6.25, 43.2], [-0.78, 9.35, 42.23], [2.76, 6.83, 42.23], [-4.35, 11.86, 42.25], [-1.89, 2.12, 41.27], [-7.25, 5.89, 41.29], [-3.52, 5.45, 40.8], [-1.22, 8.71, 38.56], [-6.49, 5.38, 38.09], [-2.64, 2.64, 38.07], [3.83, 6.08, 37.12], [0.27, 8.6, 37.11], [-1.85, 10.1, 37.14], [0.29, 6.78, 36.16], [-3.56, 9.52, 36.17], [-0.36, 9.99, 35.69], [-2.72, 6.92, 33.39], [-4.76, 10.19, 33.03], [1.26, 6.39, 32.54], [-0.49, 9.36, 32.2], [2.85, 7.03, 31.4], [-4.37, 11.83, 31.88], [-2.04, 2.31, 30.42], [-7.11, 5.41, 31.09], [-3.72, 5.51, 30.66], [0.94, 2.05, 48.74], [0.56, 5.27, 48.38], [-5.14, 9.3, 48.38], [-3.17, 6.01, 47.06], [-6.75, 8.53, 47.38], [0.37, 3.49, 47.38], [-6.52, 6.71, 46.48], [-1.42, 3.09, 46.48], [1.81, 3.28, 45.88], [4.26, 6.73, 43.66], [-2.02, 3.52, 43.21], [-5.86, 6.25, 43.2], [1.53, 2.82, 42.23], [-4.16, 6.83, 42.23], [-2.04, 5.33, 42.25], [-4.2, 8.65, 41.27], [-0.32, 5.89, 41.29], [3.4, 5.45, 40.8], [1.09, 2.18, 38.56], [0.43, 5.38, 38.09], [-4.95, 9.17, 38.07], [-3.1, 6.08, 37.12], [-6.65, 8.6, 37.11], [0.46, 3.57, 37.14], [-6.63, 6.78, 36.16], [-1.25, 2.99, 36.17], [1.94, 3.46, 35.69], [-0.35, 0.44, 32.93], [-1.84, 3.71, 33.0], [-5.97, 6.05, 33.07], [1.29, 3.11, 31.87], [-4.35, 6.88, 32.12], [-2.05, 5.45, 32.09], [-4.72, 8.67, 31.21], [-0.47, 6.1, 30.88], [3.54, 5.42, 30.24]], "largest_force_eV_per_A": 0.032}, "notes_on_the_results": {"warnings": ["r²SCAN inverts InSb's bands, at least with spin–orbit coupling, so its shifts are those of its p and s levels at Γ, which were told apart once beforehand. Its edges are less sure for that."]}, "run_times": ["structure search with the learned potential PET-MAD and D3 (132 atoms): 342 s on 16 vCPUs (AMD EPYC).", "r²SCAN+rVV10 potentials and edges of a bulk crystal in our DFT code, 2 runs (2 to 18 atoms): 5 to 7 s each on 16 vCPUs (AMD EPYC).", "HSE06 band edges of a bulk crystal in our DFT code, 2 runs (2 to 18 atoms): 6 to 23 s each on 16 vCPUs (AMD EPYC, Intel Xeon).", "r²SCAN+rVV10 relaxation of a slab in our DFT code, 3 runs (60 to 132 atoms): 43 to 256 s each on 16 vCPUs (AMD EPYC, Intel Xeon).", "r²SCAN+rVV10 single point of a slab in our DFT code, 3 runs (60 to 132 atoms): 35 to 274 s each on 16 vCPUs (AMD EPYC)."]}